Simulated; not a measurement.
{"formula": "NbFe2Pt9", "space_group": "P4/mmm", "property": "orbital make-up of the electronic states", "method": {"name": "r²SCAN, with Löwdin's projections of the states", "program": "our DFT code", "known_error": "In our tests on 61 crystals, our DFT code and VASP agreed within 0.05 eV on a centre and 1 point on a share nine times in ten, but another choice of orbitals often changes a share by 10 to 60% of itself, and typically moves a centre by 0.1 eV, or by 0.3 for an early metal's d and 0.7 for a metal's p."}, "notes": ["Our DFT code projects the states on free atoms' orbitals, made orthogonal by Löwdin's method, and our own script averages over energy, so counts and shares are approximate.", "A shell's centre is the mean energy of the middle 80% of its filled states, over all its element's atoms, and its marks are the means around their 10% and 90% points. Its count includes its share of the bonds, so a formally empty shell has one too.", "Energies are from the Fermi level, and states are counted down to −12 eV, or −17 for Nb 4d. A shell may have gaps between its marks, so its centre is a mean and needn't be a level. Weight in a distant band can pull a mark far out, and the centre too.", "Densities of states are of both spins, and are converged to about 5%, except beside narrow peaks and in dips. Those at the Fermi level are averaged over about 0.1 eV, so beside a steep edge they take in its tail.", "The rest of the states lies in shells that aren't named, such as most elements' outer s, or in no orbital, as between the atoms. Most metals' empty p shells aren't projected on, so their neighbours' counts and shares take in part of that weight.", "These states are calculated without spin–orbit coupling, which would split Pt 5d.", "The remaining notes are on the crystal's structure and ground state.", "r²SCAN can give a metal moments that are too large, or that the real one lacks, and can choose the wrong order."], "structure": {"cell": {"a": 3.919, "c": 11.727}, "sites": [["Nb", "1a", 0, 0, 0], ["Fe", "2g", 0, 0, 0.3411], ["Pt", "1c", 0.5, 0.5, 0], ["Pt", "2e", 0, 0.5, 0.5], ["Pt", "2h", 0.5, 0.5, 0.3341], ["Pt", "4i", 0, 0.5, 0.1674]], "relaxed_in": "r²SCAN", "starting_structure": "a guess, made by putting other elements into a known structure and scaling its cell"}, "values": {"filled_shells": {"Nb 4d": {"electrons_per_atom": 4.1, "centre_eV": -4.06, "lower_mark_eV": -6.9, "upper_mark_eV": -1.0}, "Fe 3d": {"electrons_per_atom": 6.3, "centre_eV": -4.28, "lower_mark_eV": -6.2, "upper_mark_eV": -1.5}, "Pt 5d": {"electrons_per_atom": 9.0, "centre_eV": -3.81, "lower_mark_eV": -6.4, "upper_mark_eV": -1.2}}, "states_at_the_fermi_level_per_eV_per_atom": 0.52, "mean_states_per_eV_per_atom_in_ranges_from_the_fermi_level": {"−1.5 to 0 eV": 0.74, "−0.3 to 0 eV": 0.59, "0 to 0.3 eV": 0.49, "0 to 1.5 eV": 0.9}, "shares_at_the_fermi_level_percent": {"Pt 5d": 69, "Fe 3d": 21, "Nb 4d": 5, "the rest": 5}, "states_at_the_fermi_level_per_eV_per_atom_of_its_element": {"Nb 4d": 0.29, "Fe 3d": 0.64, "Pt 5d": 0.48}}, "ground_state": {"method": "r²SCAN", "program": "our DFT code", "energy_above_hull_meV_per_atom": 0, "magnetic_order": "antiferromagnetic"}, "notes_on_the_results": {"notes": ["Within 1.5 eV of the Fermi level the density of states, per eV and atom and averaged over about 0.1 eV, is highest (1.59) at +0.70 eV. It stays above half of that from +0.38 to +1.03 eV. Within 1.5 eV of the Fermi level it is lowest (0.48) at +0.15 eV."]}, "run_times": {"this_property": ["Our DFT code, r²SCAN single point with density of states (24 atoms, 225 k-points, 1,377-point k-mesh for the density of states, spin-polarised): 6.8 min on 16 vCPUs (Intel Xeon)."]}}